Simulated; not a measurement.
{"material": "amorphous La₅₅Si₃₆Ti₉ oxide", "family": "silicate, aluminate and oxynitride glasses", "design": {"Al": 0, "Mg": 0, "Sr": 0, "La": 55, "Y": 0, "Sc": 0, "Ta": 0, "Ti": 9, "nitrogen": 0}, "nominal_atomic_percent": {"La": 20.18, "Si": 13.21, "Ti": 3.3, "O": 63.3}, "method": "One small cell of this glass, which a learned potential quenched from the melt. r²SCAN in the DFT code relaxed the atoms without spin, in a cell whose volume the potential had set, and HSE06 was run on the result. A gap lies between a cell's highest filled and lowest empty levels at Γ, so tail and defect states count. The formation energy is from the elements' crystals and O₂ and N₂ molecules, with no correction. The quench is many orders of magnitude faster than any real melt's, and the glass has no hydrogen or pores, so a deposited film may be denser or lighter. This composition may crystallise or unmix when it is really melted.", "check_against_measurements": "None of these values has been checked against measurements.", "atoms_in_the_cell": {"La": 16, "O": 52, "Si": 11, "Ti": 3}, "shows_crystalline_order": false, "formation_energy_ev_per_atom": -3.419, "r2scan_gap_ev": 3.588, "hse06_gap_ev": 4.871, "relaxation": {"converged": true, "steps": 17, "energy_change_ev": -0.318, "largest_force_left_ev_per_angstrom": 0.033}, "structure_from_the_learned_potential": {"cubic_cell_side_angstrom": 10.639, "positions_angstrom": {"La": [[6.52, 6.601, 10.54], [7.639, 8.202, 6.042], [4.183, 4.075, 5.847], [5.966, 3.017, 9.42], [3.867, 1.08, 1.703], [7.287, 9.512, 1.736], [0.529, 0.102, 0.597], [5.213, 9.638, 8.765], [0.996, 3.935, 2.553], [0.376, 10.095, 7.094], [2.382, 5.735, 10.042], [9.962, 3.071, 9.09], [0.115, 6.273, 6.874], [3.702, 7.207, 4.039], [8.437, 3.654, 5.193], [4.047, 0.256, 5.591]], "O": [[4.055, 9.198, 2.797], [10.26, 2.645, 1.106], [3.749, 8.549, 6.109], [0.217, 4.212, 5.423], [10.558, 10.083, 3.295], [6.551, 7.035, 7.975], [6.138, 4.148, 4.239], [7.941, 2.602, 0.002], [2.894, 6.135, 6.353], [6.124, 0.653, 2.42], [10.23, 8.207, 0.052], [10.27, 8.197, 5.286], [3.194, 7.091, 1.382], [8.347, 2.509, 7.326], [1.657, 1.598, 9.715], [8.76, 10.36, 6.523], [10.484, 7.631, 2.646], [6.044, 4.436, 7.25], [0.05, 1.864, 4.564], [5.18, 8.713, 0.464], [2.405, 2.675, 5.507], [0.331, 5.717, 1.0], [8.4, 6.827, 1.175], [6.905, 1.71, 5.156], [8.855, 0.5, 1.342], [5.267, 3.085, 1.788], [9.969, 10.281, 9.265], [6.107, 9.961, 6.499], [2.682, 3.987, 1.098], [4.742, 5.067, 10.571], [1.535, 8.051, 7.513], [7.688, 8.929, 9.97], [9.422, 8.03, 8.058], [4.475, 1.918, 4.025], [8.185, 5.656, 3.888], [1.645, 1.284, 2.616], [0.615, 4.943, 8.7], [3.768, 7.454, 8.655], [8.281, 8.814, 3.722], [3.186, 0.306, 7.845], [6.443, 0.957, 8.405], [4.288, 1.201, 10.028], [8.08, 2.676, 2.77], [8.395, 5.648, 6.693], [0.404, 2.055, 7.18], [2.689, 9.692, 0.64], [5.812, 5.948, 2.299], [5.871, 6.754, 4.755], [1.773, 10.546, 5.025], [7.642, 4.961, 9.197], [3.652, 2.949, 8.219], [3.391, 4.965, 3.451]], "Si": [[3.731, 8.62, 1.272], [9.232, 8.821, 9.453], [9.895, 8.634, 3.78], [7.146, 5.531, 7.741], [0.844, 2.733, 5.806], [3.087, 1.579, 8.918], [6.596, 5.674, 3.736], [8.698, 2.131, 1.351], [9.992, 6.992, 1.208], [3.061, 7.555, 7.203], [0.892, 0.609, 3.889]], "Ti": [[7.431, 0.914, 6.819], [4.339, 4.627, 1.762], [6.214, 2.211, 3.41]]}}, "structure_relaxed_by_dft": {"cubic_cell_side_angstrom": 10.639, "positions_angstrom": {"La": [[6.598, 6.589, 0.124], [7.837, 8.138, 6.038], [4.043, 4.13, 5.76], [6.176, 2.862, 9.141], [3.877, 1.323, 1.505], [7.352, 9.539, 1.824], [0.61, 0.103, 0.63], [5.32, 9.438, 8.689], [1.131, 3.817, 2.597], [0.609, 10.07, 7.137], [2.369, 5.921, 10.093], [10.165, 2.894, 9.054], [0.111, 6.203, 7.041], [3.01, 7.232, 3.978], [8.099, 3.861, 5.407], [4.254, 0.009, 5.318]], "O": [[4.053, 9.191, 2.971], [10.335, 2.546, 1.008], [3.465, 8.512, 6.088], [10.434, 4.178, 5.614], [0.185, 10.042, 3.24], [6.547, 7.186, 8.008], [6.018, 4.148, 4.164], [8.036, 2.528, 10.542], [2.612, 6.086, 6.415], [6.087, 0.698, 2.372], [10.319, 8.196, 0.131], [10.594, 8.217, 5.293], [3.076, 7.287, 1.417], [8.252, 2.472, 7.381], [1.767, 1.476, 9.498], [8.922, 10.357, 6.509], [0.053, 7.572, 2.736], [6.099, 4.538, 7.124], [10.594, 1.842, 4.447], [5.225, 8.75, 0.569], [2.069, 3.146, 5.052], [0.449, 5.717, 1.043], [8.53, 6.791, 1.374], [6.884, 1.684, 5.13], [8.9, 0.483, 1.392], [5.391, 3.165, 1.731], [10.044, 10.278, 9.309], [6.231, 9.809, 6.337], [2.784, 3.663, 1.076], [4.608, 5.225, 10.632], [1.52, 7.947, 7.861], [7.791, 8.87, 10.111], [9.439, 8.035, 8.123], [4.459, 1.953, 3.991], [7.615, 6.181, 4.399], [1.721, 1.333, 2.6], [0.67, 4.856, 8.797], [3.856, 7.338, 8.58], [8.526, 8.882, 3.76], [3.337, 0.122, 7.734], [6.593, 0.703, 8.338], [4.397, 1.256, 9.857], [8.076, 2.728, 2.67], [8.418, 5.716, 6.93], [0.527, 1.975, 7.05], [2.813, 9.855, 0.726], [5.728, 6.007, 2.323], [5.018, 6.458, 4.826], [1.858, 0.101, 5.083], [7.414, 5.023, 9.289], [3.753, 2.757, 7.844], [3.173, 5.017, 3.254]], "Si": [[3.792, 8.74, 1.392], [9.306, 8.823, 9.52], [10.116, 8.661, 3.814], [7.058, 5.657, 7.832], [0.642, 2.784, 5.674], [3.215, 1.464, 8.698], [6.154, 5.786, 3.885], [8.745, 2.125, 1.305], [10.112, 6.977, 1.293], [2.97, 7.485, 7.239], [0.981, 0.68, 3.884]], "Ti": [[7.53, 0.809, 6.742], [4.325, 4.614, 1.715], [6.21, 2.23, 3.383]]}}, "run_times": ["a learned potential's quench at 7 K/ps in LAMMPS, 4 melts to a run, 4 runs (398 to 403 atoms): 4,242 to 4,432 s each on 4 vCPUs (AMD EPYC).", "a learned potential's quench of 6 small cells in LAMMPS (79 atoms): 275 s on 4 vCPUs (AMD EPYC).", "r²SCAN relaxation, 6 runs (79 to 82 atoms): 50 to 158 s each on 16 vCPUs (AMD EPYC, Intel Xeon).", "r²SCAN single point, 6 runs (79 to 82 atoms): 7 to 11 s each on 16 vCPUs (AMD EPYC, Intel Xeon).", "HSE06 single point, 6 runs (79 to 82 atoms): 23 to 36 s each on 16 vCPUs (AMD EPYC)."]}